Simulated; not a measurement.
{"series": "Interstitial B at the dislocations of Mo", "what_changes": "the dislocation", "about": "These values are gathered from the members' own records, and the series may have further members that aren't given here. A pair of members is compared in the methods that have both. The methods disagree on it if two put it in opposite orders, each by more than any stated margin, and it's otherwise too close to tell if one is within that margin. Signs are counted likewise. A percentage is null where the mean size is within the margin. Agreement between methods doesn't show that they're right.", "quantities": [{"quantity": "the binding energy at the best place found, in eV (positive for attraction)", "methods_and_checks": ["Plane-wave PAW DFT, on periodic arrays of dislocations 1 to 4 nm apart. PBEsol relaxed the structures, or RPBE those of Fe, Co and Ni, and the other methods are single points. This kind of calculation narrowly missed its check against measurements. r²SCAN gave 9 of 13 bindings within a factor of 1.5 (median error 18%), while H in Al, N in Fe, O in Ta and Ag in Al were 36 to 70% too weak. Differences between like cases had 13 of 16 signs right, but a median error of 53%, where 50% was allowed. That covers only the hosts Al, Fe, Ni, Cu, Ag, Ta and W."], "members": [{"member": "1/2⟨111⟩ edge dislocation", "PBEsol": 2.37, "r²SCAN": 2.44, "RPBE": 2.17}, {"member": "1/2⟨111⟩ screw dislocation", "PBEsol": 1.86, "r²SCAN": 1.81, "RPBE": 1.7}, {"member": "1/2⟨111⟩ 71° mixed dislocation", "PBEsol": 2.37, "r²SCAN": 2.27, "RPBE": 2.13}, {"member": "⟨100⟩ edge dislocation", "PBEsol": 3.39, "r²SCAN": 3.43, "RPBE": 3.09}], "agreement": {"margin": 0.03, "all methods": {"on_each_member's_sign": {"agree": 4, "disagree": 0}, "on_each_pair's_order": {"agree": 5, "disagree": 0, "too_close_to_tell": 1}}, "r²SCAN against PBEsol": {"on_each_member's_sign": {"agree": 4, "disagree": 0}, "on_each_pair's_order": {"agree": 5, "disagree": 0, "too_close_to_tell": 1}, "mean_difference": -0.01, "mean_absolute_difference_as_percent_of_the_mean_size": 2.6, "mean_absolute_difference_in_changes_between_members_as_percent_of_their_mean_size": 13.1}, "RPBE against PBEsol": {"on_each_member's_sign": {"agree": 4, "disagree": 0}, "on_each_pair's_order": {"agree": 5, "disagree": 0, "too_close_to_tell": 1}, "mean_difference": -0.225, "mean_absolute_difference_as_percent_of_the_mean_size": 9.0, "mean_absolute_difference_in_changes_between_members_as_percent_of_their_mean_size": 10.0}}}]}